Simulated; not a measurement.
{"material": "amorphous Si₇₆Mg₁₇Ti₇ oxide", "family": "silicate, aluminate and oxynitride glasses", "design": {"Al": 0, "Mg": 17, "Sr": 0, "La": 0, "Y": 0, "Sc": 0, "Ta": 0, "Ti": 7, "nitrogen": 0}, "nominal_atomic_percent": {"Si": 26.86, "Mg": 6.01, "Ti": 2.47, "O": 64.66}, "method": "One small cell of this glass, which a learned potential quenched from the melt. r²SCAN in the DFT code relaxed the atoms without spin, in a cell whose volume the potential had set, and HSE06 was run on the result. A gap lies between a cell's highest filled and lowest empty levels at Γ, so tail and defect states count. The formation energy is from the elements' crystals and O₂ and N₂ molecules, with no correction. The quench is many orders of magnitude faster than any real melt's, and the glass has no hydrogen or pores, so a deposited film may be denser or lighter. This composition may crystallise or unmix when it is really melted.", "check_against_measurements": "None of these values has been checked against measurements.", "atoms_in_the_cell": {"Mg": 5, "O": 53, "Si": 22, "Ti": 2}, "shows_crystalline_order": false, "formation_energy_ev_per_atom": -2.931, "r2scan_gap_ev": 3.419, "hse06_gap_ev": 4.79, "relaxation": {"converged": true, "steps": 7, "energy_change_ev": -0.099, "largest_force_left_ev_per_angstrom": 0.047}, "structure_from_the_learned_potential": {"cubic_cell_side_angstrom": 10.621, "positions_angstrom": {"Mg": [[5.862, 7.302, 7.675], [8.934, 8.302, 9.151], [7.331, 0.031, 0.201], [1.385, 5.133, 1.537], [10.23, 2.715, 1.048]], "O": [[6.795, 2.756, 6.59], [3.488, 5.664, 2.245], [2.129, 3.089, 4.819], [4.496, 1.456, 8.695], [5.913, 9.43, 0.009], [6.871, 5.595, 8.569], [3.109, 6.452, 4.828], [9.452, 7.269, 0.519], [9.303, 1.465, 6.617], [3.752, 2.071, 2.989], [4.427, 4.247, 4.281], [0.061, 1.609, 4.319], [0.919, 6.909, 2.056], [5.048, 9.678, 7.838], [7.817, 5.134, 0.283], [4.557, 1.903, 5.439], [7.305, 8.414, 3.753], [8.762, 5.222, 6.55], [5.914, 3.483, 9.784], [3.49, 3.892, 8.865], [8.299, 6.059, 4.199], [0.477, 10.297, 6.09], [6.064, 1.66, 1.578], [3.407, 9.856, 9.863], [9.306, 6.153, 8.986], [2.742, 5.831, 10.399], [6.858, 1.811, 4.089], [1.792, 8.273, 6.951], [8.988, 9.879, 10.282], [0.304, 9.688, 8.699], [3.918, 7.96, 1.022], [4.288, 6.461, 8.345], [8.931, 10.315, 4.658], [4.088, 10.546, 1.619], [8.625, 3.599, 8.587], [6.59, 0.226, 6.2], [7.431, 8.736, 7.948], [6.452, 7.027, 5.92], [10.427, 4.652, 0.395], [1.9, 5.594, 7.682], [2.552, 0.082, 7.592], [7.212, 0.682, 8.678], [0.133, 6.529, 5.461], [5.346, 5.826, 0.297], [5.616, 6.443, 3.536], [10.226, 4.154, 4.637], [0.92, 3.405, 2.467], [0.177, 1.207, 10.564], [7.74, 10.573, 2.35], [0.661, 9.207, 0.649], [8.562, 2.417, 1.989], [9.697, 8.778, 2.689], [3.855, 2.377, 0.419]], "Si": [[10.567, 8.03, 1.54], [3.861, 10.588, 8.511], [0.679, 3.087, 4.022], [4.426, 1.501, 1.664], [10.562, 10.293, 10.261], [4.17, 5.763, 3.78], [6.162, 1.67, 5.546], [6.911, 6.972, 4.426], [8.437, 9.473, 3.378], [3.913, 6.381, 0.812], [3.122, 5.486, 8.769], [8.396, 5.119, 8.072], [10.014, 0.626, 5.402], [3.682, 2.824, 4.41], [6.632, 10.105, 7.671], [7.387, 1.575, 2.583], [6.427, 4.997, 10.08], [9.509, 5.516, 5.139], [9.315, 5.715, 0.007], [4.398, 9.41, 0.475], [4.425, 2.809, 9.577], [1.268, 9.75, 7.367]], "Ti": [[1.814, 6.654, 6.175], [8.04, 2.103, 7.722]]}}, "structure_relaxed_by_dft": {"cubic_cell_side_angstrom": 10.621, "positions_angstrom": {"Mg": [[5.86, 7.271, 7.66], [8.952, 8.292, 9.128], [7.342, 10.602, 0.23], [1.378, 5.146, 1.561], [10.265, 2.69, 1.065]], "O": [[6.781, 2.745, 6.58], [3.5, 5.679, 2.26], [2.143, 3.097, 4.823], [4.474, 1.486, 8.713], [5.892, 9.444, 0.011], [6.864, 5.585, 8.561], [3.128, 6.421, 4.86], [9.478, 7.26, 0.465], [9.29, 1.463, 6.588], [3.755, 2.08, 2.994], [4.451, 4.244, 4.289], [0.058, 1.621, 4.306], [0.886, 6.897, 2.095], [5.033, 9.724, 7.849], [7.832, 5.121, 0.272], [4.563, 1.897, 5.439], [7.285, 8.423, 3.784], [8.757, 5.198, 6.538], [5.9, 3.484, 9.809], [3.484, 3.932, 8.879], [8.335, 6.085, 4.19], [0.472, 10.309, 6.094], [6.056, 1.65, 1.581], [3.391, 9.874, 9.867], [9.312, 6.123, 8.956], [2.728, 5.838, 10.43], [6.875, 1.813, 4.091], [1.825, 8.293, 6.945], [8.991, 9.862, 10.267], [0.3, 9.658, 8.695], [3.915, 7.969, 1.012], [4.267, 6.53, 8.391], [8.944, 10.308, 4.633], [4.071, 10.549, 1.62], [8.594, 3.575, 8.576], [6.605, 0.216, 6.201], [7.395, 8.727, 7.966], [6.486, 6.993, 5.933], [10.433, 4.648, 0.394], [1.914, 5.628, 7.682], [2.532, 0.112, 7.597], [7.222, 0.688, 8.667], [0.14, 6.527, 5.489], [5.344, 5.827, 0.291], [5.632, 6.438, 3.55], [10.248, 4.167, 4.623], [0.934, 3.401, 2.468], [0.178, 1.196, 10.543], [7.724, 10.566, 2.343], [0.661, 9.192, 0.638], [8.569, 2.39, 1.961], [9.658, 8.757, 2.644], [3.843, 2.394, 0.435]], "Si": [[10.575, 8.018, 1.528], [3.841, 10.62, 8.519], [0.696, 3.09, 4.024], [4.417, 1.498, 1.668], [10.562, 10.286, 10.264], [4.184, 5.765, 3.8], [6.164, 1.644, 5.532], [6.929, 6.967, 4.436], [8.421, 9.463, 3.359], [3.917, 6.391, 0.825], [3.12, 5.53, 8.79], [8.384, 5.099, 8.056], [10.01, 0.627, 5.38], [3.691, 2.828, 4.414], [6.614, 10.106, 7.683], [7.384, 1.572, 2.568], [6.436, 4.991, 10.083], [9.523, 5.516, 5.137], [9.333, 5.705, 10.607], [4.382, 9.426, 0.474], [4.403, 2.834, 9.6], [1.268, 9.754, 7.37]], "Ti": [[1.818, 6.67, 6.177], [8.027, 2.086, 7.687]]}}, "run_times": ["a learned potential's quench at 7 K/ps in LAMMPS, 4 melts to a run, 4 runs (399 atoms): 3,603 to 5,520 s each on 4 vCPUs (AMD EPYC).", "a learned potential's quench of 6 small cells in LAMMPS (79 atoms): 245 s on 4 vCPUs (AMD EPYC).", "r²SCAN relaxation, 6 runs (79 to 82 atoms): 31 to 145 s each on 16 vCPUs (AMD EPYC, Intel Xeon).", "r²SCAN single point, 6 runs (79 to 82 atoms): 5 to 26 s each on 16 vCPUs (AMD EPYC, Intel Xeon).", "HSE06 single point, 6 runs (79 to 82 atoms): 13 to 26 s each on 16 vCPUs (AMD EPYC, Intel Xeon)."]}